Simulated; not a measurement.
{"material": "Pnnm FeP₂(001) on R-3 CaPtF₆(01-12)", "family": "junctions of semiconductors and insulators", "design": {"substrate": "CaPtF6", "film": "FeP2", "fit": 1}, "method": "One abrupt interface between two stoichiometric slabs in vacuum, at 0 K, with the film strained to the substrate. Indices are on the axes of each space group's standard setting. Each crystal was relaxed beforehand in r²SCAN+rVV10 in VASP. The learned potential PET-MAD ranked its faces and endings, and with D3 chose the arrangement, and but for magnetic metals and some other magnets set the film's thinning and inner displacements and each slab's far face, which DFT holds as they are. r²SCAN+rVV10 in our DFT code (PAW, 480 eV, dipole correction) relaxed up to 6 Å on each side of the interface, and the same atoms of each slab alone, for up to three pairs of endings. The values are those of the pair with the highest work of separation less the cost of its two cuts, which is the potential's less what the bare slabs gain in DFT. Band edges are those of the unstrained bulk crystals in HSE06, plus any spin–orbit shift from r²SCAN in VASP, lined up by the atoms' potentials in each slab's middle, and followed to the interface along any field there.", "check_against_measurements": {"summary": "The valence offsets were compared with published measurements on 103 pairs, whatever face was measured, and the conduction offsets on 40, many of them derived from measured gaps. They were 0.91 and 0.93 eV off (root mean square). Half of the valence offsets were within 0.38 eV, but 19 missed by over 1 eV, and the worst by 3.9 eV. Sorted afterwards, those with a face that is said to be made neutral by a partly filled plane, or with a warning of a field, did no better than predicting no change, and those with a gap of over 6 eV were about 1.2 eV off. The work and the dipole are unchecked. About a fifth of the library was added after this comparison: most of its magnets, ordered alloys and semimetals, every crystal of over 24 atoms, and those with Pr, Nd or a noble gas.", "properties": {"valence offset": {"bar": "missed, with a mean error in a change of 0.92 eV, against a bar of 0.35 and 1.76 for predicting no change", "least_change_taken_as_resolved": "0.95 eV"}, "conduction offset": {"bar": "missed, with a mean error in a change of 0.70 eV, against a bar of 0.35 and 1.42 for predicting no change", "least_change_taken_as_resolved": "0.95 eV"}}}, "known_limit": "Our DFT code often warns that a k-mesh, which is shifted off Γ, lacks the crystal's symmetry. For 107 bulk crystals with that warning, the HSE06 gaps were within 0.1 eV of VASP's. Its effect on the slabs is untested.", "warnings": ["Nothing tests how far the two crystals would react in time, or whether this interface could be grown. Other faces, endings or oxygen contents can give very different values."], "caution": "Some of these results are doubtful; see the notes after them.", "substrate": {"formula": "CaPtF6", "space_group": "R-3", "lattice_lengths_A": [5.068, 5.068, 14.946], "face": "(01-12)", "cells_in_the_ending": 1, "outer_planes_before_relaxing": "F, F₂ at 1.1 Å, CaPt at 1.7 Å, F₂ at 2.4 Å", "on_the_relaxed_bare_face": "each element's outermost atom lies at a depth of 0.0 Å for F, 1.7 Å for Pt and 1.7 Å for Ca", "hse06_gap_eV": 4.65, "r2scan_rvv10_gap_without_spin_orbit_coupling_eV": 3.16, "spin_orbit_coupling_included": true, "bare_ionisation_energy_eV": 9.43, "bare_electron_affinity_eV": 4.78}, "film": {"formula": "FeP2", "space_group": "Pnnm", "lattice_lengths_A": [4.918, 5.621, 2.711], "face": "(001)", "cells_in_the_ending": 1, "outer_planes_before_relaxing": "FeP₂, FeP₂ at 1.4 Å, FeP₂ at 2.7 Å", "on_the_relaxed_bare_face": "each element's outermost atom lies at a depth of 0.0 Å for P and 0.0 Å for Fe", "note": "The lattice lengths are the unstrained crystal's, and the bare levels the strained film's.", "hse06_gap_eV": 1.61, "r2scan_rvv10_gap_without_spin_orbit_coupling_eV": 0.68, "spin_orbit_coupling_included": false, "bare_ionisation_energy_eV": 5.73, "bare_electron_affinity_eV": 4.12}, "fit": "1 cell of FeP₂(001) on 1 of CaPtF₆(01-12), with [100] along [2-1-10], in 29.3 Å² and 91 atoms; the film is strained by +3.0% and +2.8% in the plane and −2.2% along its normal", "values": {"valence_offset_eV": 2.76, "conduction_offset_eV": -0.27, "work_of_separation_J_per_m2": 0.76, "shortest_distance_across_A": 1.93, "interface_dipole_eV": -0.94, "alignment": "straddling (type I), with the lower conduction edge in FeP₂ and the higher valence edge in FeP₂"}, "standard_errors": {}, "definitions": {"valence_offset_eV": "The film's valence edge less the substrate's.", "conduction_offset_eV": "The film's conduction edge less the substrate's.", "work_of_separation_J_per_m2": "The energy to part the interface into two relaxed slabs, with the film still strained.", "shortest_distance_across_A": "The shortest distance between an atom of the substrate and one of the film.", "interface_dipole_eV": "How far joining raises the film's levels against the substrate's, from where a common vacuum level puts them."}, "search": ["the learned potential PET-MAD, with D3's dispersion, relaxed 32 placings, and has a work of separation of 1.11 J/m² for this one", "CaPtF₆ ends, before relaxing and in one cell of its face, in F, F₂ at 1.1 Å, CaPt at 1.7 Å, F₂ at 2.4 Å", "FeP₂ ends, before relaxing and in one cell of its face, in FeP₂, FeP₂ at 1.4 Å, FeP₂ at 2.7 Å"], "other_endings": [], "bonding": "shortest distance across 1.93 Å (Fe–F, the film's atom first); contacts within 1.17 times their covalent radii and 0.7 Å of both atoms' shortest: Fe–F 3.4 per nm² at 1.93 Å", "structure": {"cell_A": [[5.068, 0.0, 0.0], [0.0, 5.777, 0.0], [0.0, 0.0, 56.0]], "symbols": "F F F Ca Pt F F F F F F Ca Pt F F F F F F Ca Pt F F F F F F Ca Pt F F F F F F Ca Pt F F F Fe P P Fe P P Fe P P Fe P P Fe P P Fe P P Fe P P Fe P P Fe P P Fe P P Fe P P Fe P P Fe P P Fe P P Fe P P Fe P P Fe P P", "substrate_atoms": 40, "positions_from_the_learned_potential_A": [[3.46, 0.22, 7.35], [1.07, 0.81, 8.42], [1.88, 3.91, 8.37], [0.14, 2.68, 9.14], [2.62, 5.6, 9.02], [3.35, 1.51, 9.66], [4.18, 4.61, 9.6], [1.78, 5.18, 10.76], [0.89, 2.33, 11.18], [3.52, 2.97, 12.21], [4.36, 0.3, 12.25], [2.53, 4.89, 12.88], [0.0, 2.0, 12.88], [0.71, 3.7, 13.5], [1.56, 1.04, 13.54], [4.21, 1.67, 14.59], [3.39, 4.55, 14.94], [0.97, 5.18, 16.0], [1.83, 2.52, 16.04], [0.0, 1.33, 16.66], [2.53, 4.22, 16.66], [3.24, 0.15, 17.28], [4.1, 3.27, 17.32], [1.68, 3.89, 18.38], [0.86, 1.0, 18.73], [3.5, 1.62, 19.79], [4.36, 4.74, 19.83], [2.53, 3.56, 20.41], [5.05, 0.66, 20.44], [0.77, 2.33, 21.12], [1.45, 5.42, 21.31], [4.09, 0.33, 22.1], [3.68, 3.21, 22.51], [1.52, 3.79, 23.9], [2.31, 1.11, 23.86], [0.45, 5.7, 23.68], [3.14, 2.8, 24.33], [3.98, 4.49, 24.89], [4.73, 1.76, 24.85], [2.54, 2.42, 26.18], [3.77, 1.93, 48.65], [2.96, 5.64, 48.65], [4.57, 4.01, 48.64], [1.23, 4.82, 47.49], [0.38, 1.17, 47.53], [2.08, 2.69, 47.53], [3.77, 1.94, 46.11], [2.91, 5.58, 46.14], [4.62, 4.07, 46.14], [1.23, 4.83, 44.84], [0.37, 1.2, 44.84], [2.09, 2.68, 44.84], [3.76, 1.94, 43.52], [2.91, 5.57, 43.52], [4.63, 4.09, 43.52], [1.23, 4.83, 42.19], [0.37, 1.2, 42.2], [2.09, 2.68, 42.19], [3.76, 1.94, 40.87], [2.91, 5.57, 40.87], [4.63, 4.09, 40.87], [1.23, 4.83, 39.54], [0.37, 1.2, 39.54], [2.09, 2.68, 39.54], [3.76, 1.94, 38.22], [2.91, 5.57, 38.21], [4.63, 4.09, 38.21], [1.23, 4.83, 36.89], [0.37, 1.2, 36.89], [2.09, 2.68, 36.89], [3.76, 1.94, 35.57], [2.91, 5.57, 35.56], [4.63, 4.09, 35.56], [1.23, 4.83, 34.24], [0.37, 1.2, 34.24], [2.09, 2.68, 34.24], [3.76, 1.94, 32.91], [2.91, 5.57, 32.91], [4.63, 4.09, 32.91], [1.23, 4.83, 31.59], [0.37, 1.2, 31.59], [2.1, 2.68, 31.6], [3.77, 1.94, 30.31], [2.92, 5.59, 30.28], [4.62, 4.07, 30.3], [1.23, 4.83, 28.92], [0.35, 1.19, 28.88], [2.09, 2.7, 28.95], [3.72, 1.97, 27.69], [2.96, 5.61, 27.81], [4.58, 4.04, 27.83]], "relaxed_positions_A": [[3.46, 0.22, 7.35], [1.07, 0.81, 8.42], [1.88, 3.91, 8.37], [0.14, 2.68, 9.14], [2.62, 5.6, 9.02], [3.35, 1.51, 9.66], [4.18, 4.61, 9.6], [1.78, 5.18, 10.76], [0.89, 2.33, 11.18], [3.52, 2.97, 12.21], [4.36, 0.3, 12.25], [2.53, 4.89, 12.88], [0.0, 2.0, 12.88], [0.71, 3.7, 13.5], [1.56, 1.04, 13.54], [4.21, 1.67, 14.59], [3.39, 4.55, 14.94], [0.97, 5.18, 16.0], [1.83, 2.52, 16.04], [0.0, 1.33, 16.66], [2.53, 4.22, 16.66], [3.24, 0.15, 17.28], [4.1, 3.27, 17.32], [1.68, 3.89, 18.38], [0.86, 1.0, 18.73], [3.5, 1.62, 19.79], [4.36, 4.74, 19.83], [2.56, 3.55, 20.49], [5.06, 0.66, 20.43], [0.75, 2.33, 21.06], [1.5, 5.46, 21.19], [4.19, 0.35, 22.13], [3.64, 3.26, 22.41], [1.4, 3.77, 23.76], [2.22, 1.08, 23.78], [0.34, 5.69, 23.93], [3.02, 2.78, 24.31], [3.79, 4.49, 24.9], [4.6, 1.75, 24.96], [2.38, 2.38, 26.21], [3.66, 1.95, 48.71], [2.85, 5.65, 48.71], [4.46, 4.02, 48.7], [1.12, 4.84, 47.55], [0.27, 1.19, 47.59], [1.97, 2.71, 47.59], [3.65, 1.95, 46.17], [2.8, 5.6, 46.2], [4.51, 4.09, 46.2], [1.12, 4.84, 44.89], [0.26, 1.21, 44.9], [1.98, 2.7, 44.9], [3.65, 1.95, 43.58], [2.8, 5.59, 43.58], [4.52, 4.1, 43.58], [1.12, 4.85, 42.25], [0.26, 1.22, 42.25], [1.98, 2.7, 42.25], [3.65, 1.95, 40.93], [2.8, 5.59, 40.92], [4.52, 4.1, 40.93], [1.12, 4.85, 39.6], [0.26, 1.22, 39.6], [1.98, 2.7, 39.6], [3.65, 1.95, 38.28], [2.8, 5.59, 38.27], [4.52, 4.1, 38.27], [1.12, 4.85, 36.95], [0.26, 1.22, 36.95], [1.98, 2.7, 36.95], [3.65, 1.95, 35.62], [2.8, 5.59, 35.62], [4.52, 4.1, 35.62], [1.12, 4.85, 34.3], [0.26, 1.22, 34.3], [1.98, 2.7, 34.3], [3.65, 1.95, 32.97], [2.8, 5.59, 32.97], [4.52, 4.1, 32.97], [1.12, 4.85, 31.61], [0.25, 1.21, 31.62], [1.99, 2.7, 31.62], [3.66, 1.95, 30.3], [2.79, 5.6, 30.29], [4.51, 4.08, 30.3], [1.12, 4.84, 28.93], [0.24, 1.21, 28.86], [1.97, 2.71, 28.95], [3.58, 2.0, 27.67], [2.85, 5.61, 27.77], [4.45, 4.06, 27.81]], "largest_force_eV_per_A": 0.029}, "notes_on_the_results": {"warnings": ["Alone, the slab of FeP₂ has states deep in its gap, as a face that isn't fully reconstructed does. Its bare levels, the dipole and the work may therefore be far from a real surface's, and so may the line-up where the crystals hardly bond.", "The joined cell has next to no gap in r²SCAN, so the offsets depend on how the states there are filled."]}, "run_times": ["structure search with the learned potential PET-MAD and D3 (91 atoms): 166 s on 16 vCPUs (Intel Xeon).", "r²SCAN+rVV10 potentials and edges of a bulk crystal in our DFT code, 2 runs (6 to 8 atoms): 7 to 10 s each on 16 vCPUs (AMD EPYC, Intel Xeon).", "HSE06 band edges of a bulk crystal in our DFT code, 2 runs (6 to 8 atoms): 6 to 7 s each on 16 vCPUs (AMD EPYC).", "r²SCAN+rVV10 relaxation of a slab in our DFT code, 3 runs (40 to 91 atoms): 126 to 1,199 s each on 16 vCPUs (Intel Xeon).", "r²SCAN+rVV10 single point of a slab in our DFT code, 3 runs (40 to 91 atoms): 26 to 124 s each on 16 vCPUs (Intel Xeon)."]}